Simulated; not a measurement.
{"formula": "V10Mn", "space_group": "C2/m", "property": "orbital make-up of the electronic states", "method": {"name": "r²SCAN, with Löwdin's projections of the states", "program": "our DFT code", "known_error": "In our tests on 61 crystals, our DFT code and VASP agreed within 0.05 eV on a centre and 1 point on a share nine times in ten, but another choice of orbitals often changes a share by 10 to 60% of itself, and typically moves a centre by 0.1 eV, or by 0.3 for an early metal's d and 0.7 for a metal's p."}, "notes": ["Our DFT code projects the states on free atoms' orbitals, made orthogonal by Löwdin's method, and our own script averages over energy, so counts and shares are approximate.", "A shell's centre is the mean energy of the middle 80% of its filled states, over all its element's atoms, and its marks are the means around their 10% and 90% points. Its count includes its share of the bonds, so a formally empty shell has one too.", "Energies are from the Fermi level, and states are counted down to −12 eV, or −17 for V 3d. A shell may have gaps between its marks, so its centre is a mean and needn't be a level. Weight in a distant band can pull a mark far out, and the centre too.", "Densities of states are of both spins, and are converged to about 5%, except beside narrow peaks and in dips. Those at the Fermi level are averaged over about 0.1 eV, so beside a steep edge they take in its tail.", "The rest of the states lies in shells that aren't named, such as most elements' outer s, or in no orbital, as between the atoms. Most metals' empty p shells aren't projected on, so their neighbours' counts and shares take in part of that weight.", "The remaining notes are on the crystal's structure and ground state.", "r²SCAN can give a metal moments that are too large, or that the real one lacks, and can choose the wrong order."], "values": {"filled_shells": {"V 3d": {"electrons_per_atom": 4.0, "centre_eV": -1.43, "lower_mark_eV": -3.0, "upper_mark_eV": -0.3}, "Mn 3d": {"electrons_per_atom": 5.8, "centre_eV": -2.1, "lower_mark_eV": -3.2, "upper_mark_eV": -0.6}}, "states_at_the_fermi_level_per_eV_per_atom": 1.27, "mean_states_per_eV_per_atom_in_ranges_from_the_fermi_level": {"−1.5 to 0 eV": 1.67, "−0.3 to 0 eV": 1.37, "0 to 0.3 eV": 1.1, "0 to 1.5 eV": 0.79}, "shares_at_the_fermi_level_percent": {"V 3d": 83, "Mn 3d": 4, "the rest": 13}, "states_at_the_fermi_level_per_eV_per_atom_of_its_element": {"V 3d": 1.16, "Mn 3d": 0.59}}, "structure": {"cell": {"a": 13.864, "b": 4.174, "c": 5.014, "beta": 88.5}, "sites": [["V", "4i", 0.0909, 0, 0.4536], ["V", "4i", 0.1815, 0, 0.913], ["V", "4i", 0.2724, 0, 0.3633], ["V", "4i", 0.3634, 0, 0.8137], ["V", "4i", 0.4554, 0, 0.2712], ["Mn", "2a", 0, 0, 0]], "relaxed_in": "r²SCAN", "starting_structure": "a guess, made by putting other elements into another crystal's structure, and relaxing or resizing it with learned potentials"}, "ground_state": {"method": "r²SCAN", "program": "our DFT code", "energy_above_hull_meV_per_atom": 9, "magnetic_order": "antiferromagnetic"}, "notes_on_the_results": {"notes": ["Within 1.5 eV of the Fermi level the density of states, per eV and atom and averaged over about 0.1 eV, is highest (1.94) at −0.45 eV. It stays above half of that from −1.83 to +0.23 eV, which reaches beyond those 1.5 eV. Within 1.5 eV of the Fermi level it is lowest (0.54) at +0.70 eV."]}, "run_times": {"this_property": ["Our DFT code, r²SCAN single point with density of states (22 atoms, 189 k-points, 1,040-point k-mesh for the density of states, spin-polarised): 3.4 min on 16 vCPUs (AMD EPYC)."]}}